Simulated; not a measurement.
{"series": "Adsorption of SiHCl3 on Si(111)", "what_changes": "how the surface is ended", "about": "These values are gathered from the members' own records, and the series may have further members that aren't given here. A pair of members is compared in the methods that have both. The methods disagree on it if two put it in opposite orders, each by more than any stated margin, and it's otherwise too close to tell if one is within that margin. Signs are counted likewise. A percentage is null where the mean size is within the margin. Agreement between methods doesn't show that they're right.", "quantities": [{"quantity": "adsorption energy, in eV", "methods_and_checks": ["Plane-wave PAW DFT, with one adsorbate in a periodic slab's cell. A learned potential proposed the poses, r²SCAN+rVV10 relaxed the best, and the other functionals took its lowest structure, which they relaxed again on metals and left as it was elsewhere, so another form may be lower in them. Each value is for the lowest structure found in which the adsorbate stays whole, counted from the clean slab and the free adsorbate, and is negative for binding. A member that reacted in every start, or in effect in its lowest structure, is missing. Reactions weren't searched for and no barrier was calculated, so a member with no remark on a lower product may be only metastable too. Members can also differ in their cell, as each one's coverage shows, and unlike surfaces in their slab's thickness and in how fully they're ended."], "members": [{"member": "Si(111), with one CH₃ on each top Si atom", "note": "0.9 per nm²; no bond to the surface; its class is unchecked against measurements", "r²SCAN+rVV10": -0.31, "rev-vdW-DF2": -0.28, "RPBE-D3": -0.28, "HSE06-D3": -0.36, "ωB97M-V": -0.35}, {"member": "Si(111), with one Cl on each top Si atom", "note": "0.9 per nm²; no bond to the surface; its class is unchecked against measurements", "r²SCAN+rVV10": -0.29, "rev-vdW-DF2": -0.27, "RPBE-D3": -0.26, "HSE06-D3": -0.36, "ωB97M-V": -0.33}, {"member": "Si(111), with one H on each top Si atom", "note": "0.9 per nm²; no bond to the surface; its class is unchecked against measurements", "r²SCAN+rVV10": -0.25, "rev-vdW-DF2": -0.27, "RPBE-D3": -0.28, "HSE06-D3": -0.39, "ωB97M-V": -0.32}], "agreement": {"margin": 0.05, "all methods": {"on_each_member's_sign": {"agree": 3, "disagree": 0}, "on_each_pair's_order": {"agree": 0, "disagree": 0, "too_close_to_tell": 3}}, "rev-vdW-DF2 against r²SCAN+rVV10": {"on_each_member's_sign": {"agree": 3, "disagree": 0}, "on_each_pair's_order": {"agree": 0, "disagree": 0, "too_close_to_tell": 3}, "mean_difference": 0.01, "mean_absolute_difference_as_percent_of_the_mean_size": 8.2, "mean_absolute_difference_in_changes_between_members_as_percent_of_their_mean_size": null}, "RPBE-D3 against r²SCAN+rVV10": {"on_each_member's_sign": {"agree": 3, "disagree": 0}, "on_each_pair's_order": {"agree": 0, "disagree": 0, "too_close_to_tell": 3}, "mean_difference": 0.01, "mean_absolute_difference_as_percent_of_the_mean_size": 10.6, "mean_absolute_difference_in_changes_between_members_as_percent_of_their_mean_size": null}, "HSE06-D3 against r²SCAN+rVV10": {"on_each_member's_sign": {"agree": 3, "disagree": 0}, "on_each_pair's_order": {"agree": 0, "disagree": 0, "too_close_to_tell": 3}, "mean_difference": -0.0867, "mean_absolute_difference_as_percent_of_the_mean_size": 30.6, "mean_absolute_difference_in_changes_between_members_as_percent_of_their_mean_size": null}, "ωB97M-V against r²SCAN+rVV10": {"on_each_member's_sign": {"agree": 3, "disagree": 0}, "on_each_pair's_order": {"agree": 0, "disagree": 0, "too_close_to_tell": 3}, "mean_difference": -0.05, "mean_absolute_difference_as_percent_of_the_mean_size": 17.6, "mean_absolute_difference_in_changes_between_members_as_percent_of_their_mean_size": null}}}]}